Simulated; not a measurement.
{"series": "Ordered monolayers: R–OH → RO* + H*; bare wurtzite ZnO(10-10); 3.98 molecules per nm²", "what_changes": "the tail", "about": "These values are gathered from the members' own records, and the series may have further members that aren't given here. A pair of members is compared in the methods that have both. The methods disagree on it if two put it in opposite orders, each by more than any stated margin, and it's otherwise too close to tell if one is within that margin. Signs are counted likewise. A percentage is null where the mean size is within the margin. Agreement between methods doesn't show that they're right.", "quantities": [{"quantity": "the energy of the equation, per molecule, in eV", "methods_and_checks": ["Plane-wave PAW DFT in VASP 6.6.1, at 0 K with no vibrations. rev-vdW-DF2 relaxed the structures, and r²SCAN+rVV10, optB88-vdW and BEEF-vdW are single points on those. These calculations missed our marks against measured monolayers, as their changes of work function are off by 69 to 87%, mostly too negative, and their energies are unchecked. A second, harder search of 55 random layers found a packing over 0.1 eV lower for 3 of them, by up to 0.3 eV (16%). It moved their changes of work function, which depend strongly on the packing, by about 0.14 eV (12%) on average, and by up to 1.6 eV."], "members": [{"member": "R = butyl", "note": "Protons moved as it relaxed. In each cell the molecules have given 1 to the face, where by the equation they give 2. The values are of the relaxed structure.", "rev-vdW-DF2": -1.64, "r²SCAN+rVV10": -1.77, "optB88-vdW": -1.85, "BEEF-vdW": -1.32}, {"member": "R = phenyl", "rev-vdW-DF2": -1.8, "r²SCAN+rVV10": -2.01, "optB88-vdW": -2.01, "BEEF-vdW": -1.43}, {"member": "R = octyl", "note": "Protons moved as it relaxed. In each cell the molecules have given 1 to the face, where by the equation they give 2. The values are of the relaxed structure.", "rev-vdW-DF2": -1.96, "r²SCAN+rVV10": -2.09, "optB88-vdW": -2.3, "BEEF-vdW": -1.59}, {"member": "R = dodecyl", "note": "Protons moved as it relaxed. In each cell the molecules have given 1 to the face, where by the equation they give 2. The values are of the relaxed structure.", "rev-vdW-DF2": -2.31, "r²SCAN+rVV10": -2.45, "optB88-vdW": -2.79, "BEEF-vdW": -1.89}, {"member": "R = octadecyl", "note": "Protons moved as it relaxed. In each cell the molecules have given 1 to the face, where by the equation they give 2. The values are of the relaxed structure.", "rev-vdW-DF2": -2.82, "r²SCAN+rVV10": -2.95, "optB88-vdW": -3.51, "BEEF-vdW": -2.25}], "agreement": {"margin": 0.1, "all methods": {"on_each_member's_sign": {"agree": 5, "disagree": 0}, "on_each_pair's_order": {"agree": 9, "disagree": 0, "too_close_to_tell": 1}}, "r²SCAN+rVV10 against rev-vdW-DF2": {"on_each_member's_sign": {"agree": 5, "disagree": 0}, "on_each_pair's_order": {"agree": 9, "disagree": 0, "too_close_to_tell": 1}, "mean_difference": -0.148, "mean_absolute_difference_as_percent_of_the_mean_size": 7.0, "mean_absolute_difference_in_changes_between_members_as_percent_of_their_mean_size": 5.9}, "optB88-vdW against rev-vdW-DF2": {"on_each_member's_sign": {"agree": 5, "disagree": 0}, "on_each_pair's_order": {"agree": 10, "disagree": 0}, "mean_difference": -0.386, "mean_absolute_difference_as_percent_of_the_mean_size": 18.3, "mean_absolute_difference_in_changes_between_members_as_percent_of_their_mean_size": 42.9}, "BEEF-vdW against rev-vdW-DF2": {"on_each_member's_sign": {"agree": 5, "disagree": 0}, "on_each_pair's_order": {"agree": 10, "disagree": 0}, "mean_difference": 0.41, "mean_absolute_difference_as_percent_of_the_mean_size": 19.5, "mean_absolute_difference_in_changes_between_members_as_percent_of_their_mean_size": 19.2}}}, {"quantity": "the change of work function, in eV", "methods_and_checks": ["Plane-wave PAW DFT in VASP 6.6.1, at 0 K with no vibrations. rev-vdW-DF2 relaxed the structures, and r²SCAN+rVV10, optB88-vdW and BEEF-vdW are single points on those. These calculations missed our marks against measured monolayers, as their changes of work function are off by 69 to 87%, mostly too negative, and their energies are unchecked. A second, harder search of 55 random layers found a packing over 0.1 eV lower for 3 of them, by up to 0.3 eV (16%). It moved their changes of work function, which depend strongly on the packing, by about 0.14 eV (12%) on average, and by up to 1.6 eV."], "members": [{"member": "R = butyl", "note": "Protons moved as it relaxed. In each cell the molecules have given 1 to the face, where by the equation they give 2. The values are of the relaxed structure.", "rev-vdW-DF2": -0.98, "r²SCAN+rVV10": -0.94, "optB88-vdW": -0.98, "BEEF-vdW": -0.92}, {"member": "R = phenyl", "rev-vdW-DF2": -0.12, "r²SCAN+rVV10": -0.04, "optB88-vdW": -0.12, "BEEF-vdW": 0.01}, {"member": "R = octyl", "note": "Protons moved as it relaxed. In each cell the molecules have given 1 to the face, where by the equation they give 2. The values are of the relaxed structure.", "rev-vdW-DF2": -0.97, "r²SCAN+rVV10": -0.93, "optB88-vdW": -0.97, "BEEF-vdW": -0.9}, {"member": "R = dodecyl", "note": "Protons moved as it relaxed. In each cell the molecules have given 1 to the face, where by the equation they give 2. The values are of the relaxed structure.", "rev-vdW-DF2": -0.99, "r²SCAN+rVV10": -0.95, "optB88-vdW": -0.99, "BEEF-vdW": -0.92}, {"member": "R = octadecyl", "note": "Protons moved as it relaxed. In each cell the molecules have given 1 to the face, where by the equation they give 2. The values are of the relaxed structure.", "rev-vdW-DF2": -0.91, "r²SCAN+rVV10": -0.86, "optB88-vdW": -0.91, "BEEF-vdW": -0.84}], "agreement": {"margin": 0.3, "all methods": {"on_each_member's_sign": {"agree": 4, "disagree": 0, "too_close_to_tell": 1}, "on_each_pair's_order": {"agree": 4, "disagree": 0, "too_close_to_tell": 6}}, "r²SCAN+rVV10 against rev-vdW-DF2": {"on_each_member's_sign": {"agree": 4, "disagree": 0, "too_close_to_tell": 1}, "on_each_pair's_order": {"agree": 4, "disagree": 0, "too_close_to_tell": 6}, "mean_difference": 0.05, "mean_absolute_difference_as_percent_of_the_mean_size": 6.3, "mean_absolute_difference_in_changes_between_members_as_percent_of_their_mean_size": 5.0}, "optB88-vdW against rev-vdW-DF2": {"on_each_member's_sign": {"agree": 4, "disagree": 0, "too_close_to_tell": 1}, "on_each_pair's_order": {"agree": 4, "disagree": 0, "too_close_to_tell": 6}, "mean_difference": 0.0, "mean_absolute_difference_as_percent_of_the_mean_size": 0.0, "mean_absolute_difference_in_changes_between_members_as_percent_of_their_mean_size": 0.0}, "BEEF-vdW against rev-vdW-DF2": {"on_each_member's_sign": {"agree": 4, "disagree": 0, "too_close_to_tell": 1}, "on_each_pair's_order": {"agree": 4, "disagree": 0, "too_close_to_tell": 6}, "mean_difference": 0.08, "mean_absolute_difference_as_percent_of_the_mean_size": 10.1, "mean_absolute_difference_in_changes_between_members_as_percent_of_their_mean_size": 7.7}}}]}